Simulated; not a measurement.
{"formula": "La11Cu4Si6", "space_group": "C2/m", "property": "magnetic ground state among collinear orders", "method": {"name": "r²SCAN", "program": "dft", "known_error": "On metals with no moment on V to Ni or in an f shell in our tests, it told rightly whether a magnet has a net moment or is an antiferromagnet in 4 of 7, gave moments to 7 of 18 that have no magnetic order, and made weak magnets' moments several times too large. Its competing phases and elements may have used any of our builds. Put on one zero, their energies agreed within 0.13 meV per atom in nine of ten, but about one magnetic run in fifty ended in another state."}, "notes": ["The moments are spins alone, and a site's is that within a sphere whose radius is about 0.4 of its atom's shortest bond.", "A label such as La2 counts that element's sites, in the structure's order.", "The polarisation is averaged over about 0.1 eV."], "caution": "Some of these results are doubtful; see the notes after them.", "values": {"magnetic_order": "ferrimagnetic", "kind_of_order_is_decided_in_this_method": false, "net_moment_μB_per_formula_unit": 0.55, "magnetisation_T": 0.011, "site_moments_μB": {"La2": [0.1, -0.04], "La4": [0.11, -0.03], "La5": [0.14, -0.14], "La6": [0.06, -0.06]}, "spin_polarisation_at_fermi_level_percent": 18, "list_of_orders": [{"order": "weak moments", "energy_meV_per_magnetic_atom": -15.1}, {"order": "the ground state's order", "energy_meV_per_magnetic_atom": -13.2}, {"order": "parallel spins", "energy_meV_per_magnetic_atom": 0}, {"order": "no moments", "energy_meV_per_magnetic_atom": 8.7}]}, "structure": {"cell": {"a": 18.576, "b": 4.373, "c": 14.185, "beta": 104.9}, "sites": [["La", "2a", 0, 0, 0], ["La", "4i", 0.0986, 0, 0.2825], ["La", "4i", 0.1405, 0, 0.8495], ["La", "4i", 0.2199, 0, 0.6034], ["La", "4i", 0.3407, 0, 0.8949], ["La", "4i", 0.4509, 0, 0.3683], ["Cu", "4i", 0.0617, 0, 0.4785], ["Cu", "4i", 0.2482, 0, 0.0469], ["Si", "4i", 0.2638, 0, 0.2318], ["Si", "4i", 0.3739, 0, 0.5461], ["Si", "4i", 0.4883, 0, 0.1542]], "relaxed_in": "r²SCAN", "starting_structure": "a guess, made by putting other elements into another crystal's structure, and relaxing or resizing it with learned potentials"}, "ground_state": {"method": "r²SCAN", "program": "dft", "energy_above_hull_meV_per_atom": 0}, "notes_on_the_results": {"notes": ["By their coarse meshes of k-points, the list's energies can be several meV off.", "The magnetic order is undecided, since the lowest states are too close to rank with confidence. One of them has opposed spins and no net moment, and the values are for another. Spins are parallel out to 4.37 Å, and opposed in all of the La5–La5 pairs at 5.49 Å and in all at 5.90 Å. DFT often gives a metal weak moments that the real one lacks, so this one's may not be real.", "This is the lowest state, but for one that is told of below, found from ten collinear starts. The list's distances and energies, per magnetic atom, are from rougher runs with fewer k-points, on the structure relaxed from parallel spins. With the two compared states relaxed and with the full k-points, the best other state whose large spins aren't parallel lies 1.0 meV per magnetic atom higher. One rougher run, whose opposed spins are slight within the atomic spheres, ended 13.2 meV per magnetic atom below parallel spins, and isn't counted among the other states. The atoms that count as magnetic here are 4/11 of the La.", "In its magnetic order, a distortion shifts atoms by up to 0.01 Å, which is averaged out in the structure that is given."]}}